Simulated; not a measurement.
{"formula": "ZrPt5Si", "space_group": "P4/mmm", "property": "a calculation that gave no result", "of": {"calculation": "a search for hops in a learned potential", "settings": {"ion": "Pt", "by": "vacancy"}}, "method": {"name": "a search for hops in a learned potential, for the crystal as relaxed in r²SCAN", "program": "UPET 0.3.1, and the DFT code"}, "structure": {"cell": {"a": 4.004, "c": 6.945}, "sites": [["Zr", "1a", 0, 0, 0], ["Pt", "1c", 0.5, 0.5, 0], ["Pt", "4i", 0, 0.5, 0.2909], ["Si", "1d", 0.5, 0.5, 0.5]], "relaxed_in": "r²SCAN", "starting_structure": "a guess, made by putting other elements into another crystal's structure, and relaxing or resizing it with learned potentials"}, "ground_state": {"method": "r²SCAN", "program": "dft", "energy_above_hull_meV_per_atom": 0, "magnetic_order": "none"}, "notes_on_the_results": {"notes": ["No barrier is given for Pt by vacancies, since the lowest path that was found between Pt's own sites needs a hop of 2.83 Å, while Si's lie 2.47 Å from them, so that a cycle of jumps through those, which isn't tried, may be lower. So DFT had no sound path to calculate. The search ran in the learned potential PET-MAD, in a supercell of 56 atoms that repeats every 10.6 Å, with the crystal's lattice held. The vacancy and its saddles were then relaxed again in a cell of 224 atoms (16.0 Å), whose energies are given. The vacancy is lowest at Pt1. It is 0.51 eV higher at Pt2. Energies are counted from the vacancy's lowest form. The vacancy's lowest hops are one from Pt2 to Pt2, of 2.83 Å along ⟨110⟩, with its saddle at 1.80 eV; one from Pt2 to Pt2, of 2.90 Å along c, at 1.95 eV; one from Pt1 to Pt2, of 2.84 Å in the ac plane, at 2.08 eV. Of 8 candidate hops, 3 were followed to a saddle. The search dropped 3 of the 8 beforehand, for lying over about 5 eV halfway or for sliding to another resting place. As the potential relaxes them, without DFT, the hops that it followed to a saddle cross the crystal in the ab plane at 1.80 eV, which fails a check and may be far off. That figure doesn't count as a value. Every barrier, place, length and energy here, but the perfect crystal's, comes from structures that the learned potential relaxed and DFT didn't. Within one search, any second potential only recalculates the energies, with no atom moved, and its figures aren't given here."]}, "run_times": {"this_calculation": ["The learned potential PET-MAD, relaxations and nudged elastic bands for a vacancy's hops, then single points of the smaller cell in PET-OMat (55 atoms, at least 3 paths, minima and saddles relaxed again with 223 atoms): 3.7 min on 16 vCPUs (Intel Xeon)."]}}